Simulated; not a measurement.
{"formula": "PdPtSi", "space_group": "Pnma", "property": "a calculation that gave no result", "of": {"calculation": "a search for hops corrected by DFT", "settings": {"ion": "Pd", "by": "interstitial", "directions": 1}}, "method": {"name": "a search for hops corrected by DFT, for the crystal as relaxed in r²SCAN", "program": "UPET 0.3.1, and the DFT code"}, "structure": {"cell": {"a": 6.424, "b": 3.751, "c": 7.224}, "sites": [["Pd", "4c", 0.029, 0.25, 0.1544], ["Pt", "4c", 0.1401, 0.25, 0.5747], ["Si", "4c", 0.2576, 0.25, 0.8812]], "relaxed_in": "r²SCAN", "starting_structure": "a guess, made by putting other elements into another crystal's structure, and relaxing or resizing it with learned potentials"}, "ground_state": {"method": "r²SCAN", "program": "dft", "energy_above_hull_meV_per_atom": 0, "magnetic_order": "none"}, "notes_on_the_results": {"notes": ["No barrier is given for interstitial Pd, since DFT moves the atoms at the two ends of one hop by over a third of its length in all, so one end may have slid into the other. The search ran in the learned potential PET-MAD, in a supercell of 48 atoms that repeats every 9.7 Å, with the crystal's lattice held. The interstitial is neutral, since the crystal is a metal. As the potential relaxes it, without DFT, the interstitial can rest in several forms. Form A is at (0.00, 0.68, 0.11), with 2 Si at 2.21 to 2.46 Å, 3 Pd at 2.47 to 2.59 Å and 3 Pt at 2.59 to 2.97 Å. Form B, which is 0.03 eV higher, is a pair of Pd atoms 2.43 Å apart that share one Pd site. Form C, which is 0.29 eV higher, is at (0.26, 0.25, 0.27), with 3 Si at 2.28 to 2.60 Å, 2 Pd at 2.45 Å and 3 Pt at 2.58 to 2.64 Å. Form D, which is 0.81 eV higher, is at (0.18, 0.02, 0.36), with 2 Si at 2.19 to 2.56 Å, 2 Pd at 2.50 to 2.75 Å and 3 Pt at 2.51 to 2.70 Å (1 atom of Si has moved 1.3 Å). In r²SCAN, with the potential's correction for the cell's size, form B is the lowest, and form A is 0.01 eV higher. Energies are counted from the interstitial's lowest form, and the potential's values, with the same correction for the cell's size, are in brackets. Those values, all of the potential's other figures below and the lengths of the hops come from structures that the potential relaxed and DFT didn't. The potential's figures are counted from its own lowest form, which it puts 0.03 eV below the one that is lowest in r²SCAN. The interstitial's hop calculated in r²SCAN is one from form B to form A, of 0.96 Å, with its saddle at 0.19 eV (0.06). The potential's own energies, on structures that it relaxed and DFT didn't, give 0.06 eV. Taken as they stand, DFT's give a path along b at 0.19 eV, which includes +0.05 eV for the cell's size, from structures that the potential relaxed and DFT didn't. That figure fails a check, so it may be far off, and doesn't count as a value. As the potential relaxes it, form A has equivalent places 0.5 Å apart, which the search counts as one. No saddle was sought for the step between them, so if the path needs that step, the barrier may be higher. In the supercell the potential has 0.01 eV for the saddle that limits its own easiest path, and on the same structures, with no atom moved, a second potential, PET-OMat, has 0.03 eV."]}, "run_times": {"this_calculation": ["The learned potential PET-MAD, relaxations and nudged elastic bands for an interstitial's hops, then single points of the smaller cell in PET-OMat (49 atoms, at least 20 paths, minima and saddles relaxed again with 289 atoms): 67 min on 16 vCPUs (AMD EPYC).", "The learned potential PET-MAD, finite-difference Hessian to precondition DFT's steps, 3 runs (49 atoms): 35 to 39 s each on 4 vCPUs (AMD EPYC), summing to 1.9 min.", "r²SCAN single point, 8 runs (49 atoms, 72 k-points): 67 s to 2.3 min each on 16 vCPUs (AMD EPYC), summing to 12 min.", "Together these used 21 vCPU-hours."]}}